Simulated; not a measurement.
{"formula": "InAlF4", "space_group": "I4/mcm", "property": "orbital make-up of the electronic states", "method": {"name": "r²SCAN, with Löwdin's projections of the states", "program": "our DFT code", "known_error": "In our tests on 61 crystals, our DFT code and VASP agreed within 0.05 eV on a centre and 1 point on a share nine times in ten, but another choice of orbitals often changes a share by 10 to 60% of itself, and typically moves a centre by 0.1 eV, or by 0.3 for an early metal's d and 0.7 for a metal's p."}, "notes": ["Our DFT code projects the states on free atoms' orbitals, made orthogonal by Löwdin's method, and our own script averages over energy, so counts and shares are approximate.", "A shell's centre is the mean energy of the middle 80% of its filled states, over all its element's atoms, and its marks are the means around their 10% and 90% points. Its count includes its share of the bonds, so a formally empty shell has one too.", "What a shell has below the lowest energy that is counted, as in the 2s bands of N, O and F, is left out, so its count can be short.", "Energies are from the valence-band top, and states are counted down to −12 eV, or −17 for In 5s. A shell may have gaps between its marks, so its centre is a mean and needn't be a level. Weight in a distant band can pull a mark far out, and the centre too.", "The shares of the highest filled and the lowest empty state are means over any states that are degenerate with them. Those within 0.3 eV can differ, since a flatter band nearby can outweigh that state.", "The rest of the states lies in shells that aren't named, such as most elements' outer s, or in no orbital, as between the atoms.", "These states are calculated without spin–orbit coupling, which would split In 5p.", "The remaining notes are on the crystal's structure and ground state.", "The gap of a halide in r²SCAN is typically 25 to 35% too narrow, by our tests."], "caution": "The crystal's structure or ground state is in some doubt; see the notes after the results.", "values": {"filled_shells": {"In 5s": {"electrons_per_atom": 1.8, "centre_eV": -1.3, "lower_mark_eV": -5.1, "upper_mark_eV": -0.1}, "In 5p": {"electrons_per_atom": 0.5, "centre_eV": -3.88, "lower_mark_eV": -5.5, "upper_mark_eV": -0.7}, "Al 3p": {"electrons_per_atom": 0.5, "centre_eV": -5.92, "lower_mark_eV": -7.4, "upper_mark_eV": -3.8}, "F 2p": {"electrons_per_atom": 5.7, "centre_eV": -4.37, "lower_mark_eV": -6.7, "upper_mark_eV": -3.0}}, "shares_within_0.3_eV_of_the_valence_band_top_percent": {"In 5s": 77, "F 2p": 20, "In 5p": 3, "the rest": 1}, "shares_within_0.3_eV_of_the_conduction_band_bottom_percent": {"In 5p": 81, "F 2p": 7, "In 5s": 1, "Al 3p": 1, "the rest": 10}, "shares_of_the_highest_filled_state_percent": {"In 5s": 99, "F 2p": 1}, "shares_of_the_lowest_empty_state_percent": {"In 5p": 83, "F 2p": 6, "the rest": 11}}, "structure": {"cell": {"a": 5.072, "c": 12.762}, "sites": [["In", "4b", 0, 0.5, 0.25], ["Al", "4c", 0, 0, 0], ["F", "8f", 0, 0, 0.1392], ["F", "8h", 0.2031, 0.7031, 0]], "relaxed_in": "r²SCAN", "starting_structure": "a guess, made by putting other elements into another crystal's structure, and relaxing or resizing it with learned potentials"}, "ground_state": {"method": "r²SCAN", "program": "our DFT code", "energy_above_hull_meV_per_atom": 39, "magnetic_order": "none"}, "notes_on_the_results": {"notes": ["The remaining notes are on the crystal's structure and ground state.", "Another structure of this formula, one built by analogy with a form of TlAlF₄, in space group Imma, lies 17 meV per atom below the crystal."]}, "run_times": {"this_property": ["Our DFT code, r²SCAN single point with density of states (12 atoms, 6×6×6 k-mesh, 12×12×12 k-mesh for the density of states): 9 s on 16 vCPUs (AMD EPYC)."]}}